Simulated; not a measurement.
{"material": "P2₁3 FeSi(110) on Pnma Sb₂S₃(100)", "family": "junctions of semiconductors and insulators", "design": {"substrate": "Sb2S3", "film": "FeSi", "fit": 1}, "method": "One abrupt interface between two stoichiometric slabs in vacuum, at 0 K, with the film strained to the substrate. Indices are on the axes of each space group's standard setting. Each crystal was relaxed beforehand in r²SCAN+rVV10 in VASP. The learned potential PET-MAD ranked its faces and endings, and with D3 chose the arrangement, and but for magnetic metals and some other magnets set the film's thinning and inner displacements and each slab's far face, which DFT holds as they are. r²SCAN+rVV10 in our DFT code (PAW, 480 eV, dipole correction) relaxed up to 6 Å on each side of the interface, and the same atoms of each slab alone, for up to three pairs of endings. The values are those of the pair with the highest work of separation less the cost of its two cuts, which is the potential's less what the bare slabs gain in DFT. Band edges are those of the unstrained bulk crystals in HSE06, plus any spin–orbit shift from r²SCAN in VASP, lined up by the atoms' potentials in each slab's middle, and followed to the interface along any field there.", "check_against_measurements": {"summary": "The valence offsets were compared with published measurements on 103 pairs, whatever face was measured, and the conduction offsets on 40, many of them derived from measured gaps. They were 0.91 and 0.93 eV off (root mean square). Half of the valence offsets were within 0.38 eV, but 19 missed by over 1 eV, and the worst by 3.9 eV. Sorted afterwards, those with a face that is said to be made neutral by a partly filled plane, or with a warning of a field, did no better than predicting no change, and those with a gap of over 6 eV were about 1.2 eV off. The work and the dipole are unchecked. About a fifth of the library was added after this comparison: most of its magnets, ordered alloys and semimetals, every crystal of over 24 atoms, and those with Pr, Nd or a noble gas.", "properties": {"valence offset": {"bar": "missed, with a mean error in a change of 0.92 eV, against a bar of 0.35 and 1.76 for predicting no change", "least_change_taken_as_resolved": "0.95 eV"}, "conduction offset": {"bar": "missed, with a mean error in a change of 0.70 eV, against a bar of 0.35 and 1.42 for predicting no change", "least_change_taken_as_resolved": "0.95 eV"}}}, "warnings": ["FeSi is taken to have no magnetic order, and so has no spin here, whether or not r²SCAN would give it a moment.", "Nothing tests how far the two crystals would react in time, or whether this interface could be grown. Other faces, endings or oxygen contents can give very different values."], "caution": "Some of these results are doubtful; see the notes after them.", "substrate": {"formula": "Sb2S3", "space_group": "Pnma", "lattice_lengths_A": [11.443, 3.839, 11.22], "face": "(100)", "cells_in_the_ending": 1, "outer_planes_before_relaxing": "S, SbS at 0.8 Å, SbS at 1.9 Å, SbS at 2.8 Å", "on_the_relaxed_bare_face": "each element's outermost atom lies at a depth of 0.0 Å for S and 0.7 Å for Sb", "hse06_gap_eV": 1.78, "r2scan_rvv10_gap_without_spin_orbit_coupling_eV": 1.47, "spin_orbit_coupling_included": true, "bare_ionisation_energy_eV": 5.78, "bare_electron_affinity_eV": 4.0}, "film": {"formula": "FeSi", "space_group": "P2_13", "lattice_lengths_A": [4.399, 4.399, 4.399], "face": "(110)", "cells_in_the_ending": 1, "outer_planes_before_relaxing": "Si, FeSi at 0.6 Å, Fe₂ at 1.3 Å, FeSi at 2.1 Å", "on_the_relaxed_bare_face": "each element's outermost atom lies at a depth of 0.0 Å for Si and 0.6 Å for Fe", "note": "The lattice lengths are the unstrained crystal's, and the bare levels the strained film's.", "hse06_gap_eV": 1.46, "r2scan_rvv10_gap_without_spin_orbit_coupling_eV": 0.33, "spin_orbit_coupling_included": false, "bare_ionisation_energy_eV": 5.97, "bare_electron_affinity_eV": 4.51}, "fit": "3 cells of FeSi(110) on 2 of Sb₂S₃(100), with [1-11] along [010], in 86.1 Å² and 272 atoms; the film is strained by +4.1% and +0.8% in the plane and −1.4% along its normal", "values": {"valence_offset_eV": 0.5, "conduction_offset_eV": 0.17, "work_of_separation_J_per_m2": 1.46, "shortest_distance_across_A": 2.07, "interface_dipole_eV": 0.68, "alignment": "staggered (type II), with the lower conduction edge in Sb₂S₃ and the higher valence edge in FeSi"}, "standard_errors": {}, "definitions": {"valence_offset_eV": "The film's valence edge less the substrate's.", "conduction_offset_eV": "The film's conduction edge less the substrate's.", "work_of_separation_J_per_m2": "The energy to part the interface into two relaxed slabs, with the film still strained.", "shortest_distance_across_A": "The shortest distance between an atom of the substrate and one of the film.", "interface_dipole_eV": "How far joining raises the film's levels against the substrate's, from where a common vacuum level puts them."}, "search": ["the learned potential PET-MAD, with D3's dispersion, relaxed 32 placings, and has a work of separation of 1.50 J/m² for this one", "Sb₂S₃ ends, before relaxing and in one cell of its face, in S, SbS at 0.8 Å, SbS at 1.9 Å, SbS at 2.8 Å", "FeSi ends, before relaxing and in one cell of its face, in Si, FeSi at 0.6 Å, Fe₂ at 1.3 Å, FeSi at 2.1 Å", "FeSi is chiral, and the search may have laid it in either hand"], "other_endings": [], "bonding": "shortest distance across 2.07 Å (Si–S, the film's atom first); contacts within 1.17 times their covalent radii and 0.7 Å of both atoms' shortest: Si–S 3.5 per nm² at 2.07–2.25 Å, Fe–S 7.0 per nm² at 2.23–2.33 Å, Fe–Sb 3.5 per nm² at 2.51–2.72 Å", "structure": {"cell_A": [[7.678, 0.0, 0.0], [0.0, 11.22, 0.0], [0.0, 0.0, 60.48]], "symbols": "S Sb S S Sb Sb S S Sb S S Sb S S Sb Sb S S Sb S S Sb S S Sb Sb S S Sb S S Sb S S Sb Sb S S Sb S S Sb S S Sb Sb S S Sb S S Sb S S Sb Sb S S Sb S S Sb S S Sb Sb S S Sb S S Sb S S Sb Sb S S Sb S Si Fe Si Fe Fe Fe Si Si Si Fe Si Fe Fe Fe Si Si Si Fe Si Fe Fe Fe Si Si Si Fe Si Fe Fe Fe Si Si Si Fe Si Fe Fe Fe Si Si Si Fe Si Fe Fe Fe Si Si Si Fe Si Fe Fe Fe Si Si Si Fe Si Fe Fe Fe Si Si Si Fe Si Fe Fe Fe Si Si Si Fe Si Fe Fe Fe Si Si Si Fe Si Fe Fe Fe Si Si Si Fe Si Fe Fe Fe Si Si Si Fe Si Fe Fe Fe Si Si Si Fe Si Fe Fe Fe Si Si Si Fe Si Fe Fe Fe Si Si Si Fe Si Fe Fe Fe Si Si Si Fe Si Fe Fe Fe Si Si Si Fe Si Fe Fe Fe Si Si Si Fe Si Fe Fe Fe Si Si Si Fe Si Fe Fe Fe Si Si Si Fe Si Fe Fe Fe Si Si Si Fe Si Fe Fe Fe Si Si Si Fe Si Fe Fe Fe Si Si Si Fe Si Fe Fe Fe Si Si", "substrate_atoms": 80, "positions_from_the_learned_potential_A": [[0.95, 2.08, 6.61], [2.87, 0.43, 7.3], [2.87, 4.95, 7.35], [0.96, 9.77, 8.42], [0.95, 3.83, 8.54], [2.87, 7.6, 9.29], [2.87, 1.31, 9.57], [0.95, 6.25, 10.32], [0.95, 10.8, 10.66], [2.87, 9.02, 11.34], [0.96, 3.47, 12.34], [2.88, 5.22, 12.99], [2.88, 0.68, 13.26], [0.96, 6.98, 14.11], [0.96, 1.95, 14.36], [2.88, 9.27, 15.01], [2.88, 4.24, 15.26], [0.96, 10.54, 16.11], [0.96, 6.0, 16.38], [2.88, 7.75, 17.03], [0.96, 2.14, 18.06], [2.88, 0.39, 18.71], [2.88, 4.93, 18.98], [0.96, 9.85, 19.83], [0.96, 3.66, 20.08], [2.88, 7.56, 20.73], [2.88, 1.37, 20.98], [0.96, 6.29, 21.83], [0.96, 10.83, 22.1], [2.88, 9.08, 22.75], [0.71, 3.3, 23.74], [3.04, 5.56, 24.45], [2.91, 0.83, 24.81], [1.0, 7.09, 25.54], [0.91, 2.35, 25.92], [2.89, 9.85, 26.08], [2.72, 4.12, 26.55], [1.33, 10.63, 27.82], [1.02, 5.82, 27.6], [3.23, 7.98, 29.0], [4.79, 2.08, 6.61], [6.71, 0.43, 7.3], [6.71, 4.95, 7.35], [4.79, 9.77, 8.42], [4.79, 3.83, 8.54], [6.71, 7.6, 9.29], [6.71, 1.31, 9.57], [4.79, 6.25, 10.32], [4.79, 10.8, 10.66], [6.71, 9.02, 11.34], [4.8, 3.47, 12.34], [6.72, 5.22, 12.99], [6.72, 0.68, 13.26], [4.8, 6.98, 14.11], [4.8, 1.95, 14.36], [6.72, 9.27, 15.01], [6.72, 4.24, 15.26], [4.8, 10.54, 16.11], [4.8, 6.0, 16.38], [6.72, 7.75, 17.03], [4.8, 2.14, 18.06], [6.72, 0.39, 18.71], [6.72, 4.93, 18.98], [4.8, 9.85, 19.83], [4.8, 3.66, 20.08], [6.72, 7.56, 20.73], [6.72, 1.37, 20.98], [4.8, 6.29, 21.83], [4.8, 10.83, 22.1], [6.72, 9.08, 22.75], [4.87, 3.51, 23.87], [6.68, 5.41, 24.44], [6.39, 0.37, 25.27], [4.76, 6.83, 25.59], [4.74, 2.16, 25.9], [5.66, 10.05, 27.11], [6.85, 4.36, 26.76], [4.56, 0.19, 29.03], [4.59, 4.57, 29.15], [7.05, 7.53, 29.01], [2.02, 8.15, 53.87], [5.41, 2.2, 53.3], [4.61, 0.02, 53.24], [5.47, 9.08, 52.67], [2.83, 9.93, 52.53], [6.54, 0.17, 51.78], [3.74, 7.72, 52.03], [4.65, 1.76, 51.25], [4.62, 10.13, 50.89], [2.82, 0.27, 50.34], [2.11, 9.3, 50.33], [2.84, 7.17, 49.62], [5.4, 0.62, 49.47], [4.01, 9.55, 48.79], [6.27, 9.54, 48.8], [2.07, 11.09, 48.24], [2.09, 8.29, 47.83], [5.4, 2.14, 47.27], [4.66, 11.17, 47.27], [5.39, 9.04, 46.57], [2.85, 9.99, 46.44], [6.58, 0.2, 45.73], [3.72, 7.67, 45.74], [4.63, 1.74, 45.17], [4.65, 10.16, 44.76], [2.84, 0.27, 44.2], [2.1, 9.3, 44.2], [2.83, 7.17, 43.5], [5.41, 0.64, 43.37], [4.02, 9.55, 42.66], [6.28, 9.54, 42.67], [2.07, 11.09, 42.1], [2.09, 8.29, 41.69], [5.4, 2.14, 41.13], [4.66, 11.17, 41.13], [5.39, 9.04, 40.43], [2.85, 9.99, 40.3], [6.58, 0.2, 39.6], [3.72, 7.67, 39.6], [4.63, 1.74, 39.04], [4.65, 10.16, 38.62], [2.84, 0.27, 38.06], [2.1, 9.3, 38.06], [2.83, 7.17, 37.37], [5.41, 0.64, 37.23], [4.02, 9.55, 36.53], [6.28, 9.54, 36.54], [2.07, 11.09, 35.97], [2.09, 8.29, 35.56], [5.4, 2.14, 35.01], [4.65, 11.17, 35.0], [5.4, 9.05, 34.31], [2.84, 9.98, 34.16], [6.54, 0.21, 33.47], [3.7, 7.69, 33.47], [4.67, 1.74, 32.91], [4.6, 10.16, 32.53], [2.84, 0.27, 31.92], [2.01, 9.31, 31.8], [0.3, 10.92, 31.31], [5.34, 0.57, 31.09], [4.05, 9.64, 30.35], [6.31, 9.63, 30.61], [1.95, 11.17, 29.8], [4.58, 4.41, 53.87], [0.29, 9.68, 53.3], [7.17, 7.5, 53.24], [0.35, 5.34, 52.67], [5.39, 6.19, 52.53], [1.42, 7.65, 51.78], [6.3, 3.98, 52.03], [7.21, 9.24, 51.25], [7.18, 6.39, 50.89], [5.38, 7.75, 50.34], [4.67, 5.56, 50.33], [5.4, 3.43, 49.62], [0.28, 8.1, 49.47], [6.57, 5.81, 48.79], [1.15, 5.8, 48.8], [4.63, 7.35, 48.24], [4.65, 4.55, 47.83], [0.28, 9.62, 47.27], [7.22, 7.43, 47.27], [0.27, 5.3, 46.57], [5.41, 6.25, 46.44], [1.46, 7.68, 45.73], [6.28, 3.93, 45.74], [7.19, 9.22, 45.17], [7.21, 6.42, 44.76], [5.4, 7.75, 44.2], [4.66, 5.56, 44.2], [5.39, 3.43, 43.5], [0.29, 8.12, 43.37], [6.58, 5.81, 42.66], [1.16, 5.8, 42.67], [4.63, 7.35, 42.1], [4.65, 4.55, 41.69], [0.28, 9.62, 41.13], [7.22, 7.43, 41.13], [0.27, 5.3, 40.43], [5.41, 6.25, 40.3], [1.46, 7.68, 39.6], [6.28, 3.93, 39.6], [7.19, 9.22, 39.04], [7.21, 6.42, 38.62], [5.4, 7.75, 38.06], [4.66, 5.56, 38.06], [5.39, 3.43, 37.37], [0.29, 8.12, 37.23], [6.58, 5.81, 36.53], [1.16, 5.8, 36.54], [4.63, 7.35, 35.97], [4.65, 4.55, 35.56], [0.29, 9.61, 35.01], [7.21, 7.43, 35.01], [0.28, 5.31, 34.34], [5.4, 6.24, 34.17], [1.46, 7.69, 33.44], [6.28, 3.93, 33.5], [7.24, 9.22, 32.92], [7.2, 6.42, 32.56], [5.41, 7.77, 31.99], [4.64, 5.57, 31.94], [2.84, 7.27, 31.17], [0.21, 8.01, 31.08], [6.61, 5.79, 30.45], [1.22, 5.76, 30.57], [4.98, 7.35, 29.93], [7.14, 0.67, 53.87], [2.85, 5.94, 53.3], [2.05, 3.76, 53.24], [2.91, 1.6, 52.67], [0.27, 2.45, 52.53], [3.98, 3.91, 51.78], [1.18, 0.24, 52.03], [2.09, 5.5, 51.25], [2.06, 2.65, 50.89], [0.26, 4.01, 50.34], [7.23, 1.82, 50.33], [0.28, 10.91, 49.62], [2.84, 4.36, 49.47], [1.45, 2.07, 48.79], [3.71, 2.06, 48.8], [7.19, 3.61, 48.24], [7.21, 0.81, 47.83], [2.84, 5.88, 47.27], [2.1, 3.69, 47.27], [2.83, 1.56, 46.57], [0.29, 2.51, 46.44], [4.02, 3.94, 45.73], [1.16, 0.19, 45.74], [2.07, 5.48, 45.17], [2.09, 2.68, 44.76], [0.28, 4.01, 44.2], [7.22, 1.82, 44.2], [0.27, 10.91, 43.5], [2.85, 4.38, 43.37], [1.46, 2.07, 42.66], [3.72, 2.06, 42.67], [7.19, 3.61, 42.1], [7.21, 0.81, 41.69], [2.84, 5.88, 41.13], [2.1, 3.69, 41.13], [2.83, 1.56, 40.43], [0.29, 2.51, 40.3], [4.02, 3.94, 39.6], [1.16, 0.19, 39.6], [2.07, 5.48, 39.04], [2.09, 2.68, 38.62], [0.28, 4.01, 38.06], [7.22, 1.82, 38.06], [0.27, 10.91, 37.37], [2.85, 4.38, 37.23], [1.46, 2.07, 36.53], [3.72, 2.06, 36.54], [7.19, 3.61, 35.97], [7.21, 0.81, 35.56], [2.85, 5.88, 35.0], [2.1, 3.68, 35.0], [2.84, 1.55, 34.3], [0.29, 2.5, 34.18], [4.02, 3.93, 33.49], [1.14, 0.18, 33.46], [2.11, 5.5, 32.92], [2.07, 2.67, 32.53], [0.31, 4.05, 32.01], [7.18, 1.8, 31.8], [5.46, 3.46, 31.25], [2.88, 4.34, 31.14], [1.42, 2.09, 30.48], [3.66, 2.12, 30.55], [7.37, 3.59, 29.91]], "relaxed_positions_A": [[0.95, 2.08, 6.61], [2.87, 0.43, 7.3], [2.87, 4.95, 7.35], [0.96, 9.77, 8.42], [0.95, 3.83, 8.54], [2.87, 7.6, 9.29], [2.87, 1.31, 9.57], [0.95, 6.25, 10.32], [0.95, 10.8, 10.66], [2.87, 9.02, 11.34], [0.96, 3.47, 12.34], [2.88, 5.22, 12.99], [2.88, 0.68, 13.26], [0.96, 6.98, 14.11], [0.96, 1.95, 14.36], [2.88, 9.27, 15.01], [2.88, 4.24, 15.26], [0.96, 10.54, 16.11], [0.96, 6.0, 16.38], [2.88, 7.75, 17.03], [0.96, 2.14, 18.06], [2.88, 0.39, 18.71], [2.88, 4.93, 18.98], [0.96, 9.85, 19.83], [0.96, 3.66, 20.08], [2.88, 7.56, 20.73], [2.88, 1.37, 20.98], [0.96, 6.29, 21.83], [0.96, 10.83, 22.1], [2.88, 9.08, 22.75], [0.72, 3.28, 23.71], [3.0, 5.5, 24.41], [2.88, 0.76, 24.82], [0.95, 7.04, 25.45], [0.89, 2.34, 25.9], [2.89, 9.78, 26.09], [2.68, 4.09, 26.52], [1.35, 10.58, 27.82], [0.98, 5.82, 27.59], [3.26, 7.98, 28.99], [4.79, 2.08, 6.61], [6.71, 0.43, 7.3], [6.71, 4.95, 7.35], [4.79, 9.77, 8.42], [4.79, 3.83, 8.54], [6.71, 7.6, 9.29], [6.71, 1.31, 9.57], [4.79, 6.25, 10.32], [4.79, 10.8, 10.66], [6.71, 9.02, 11.34], [4.8, 3.47, 12.34], [6.72, 5.22, 12.99], [6.72, 0.68, 13.26], [4.8, 6.98, 14.11], [4.8, 1.95, 14.36], [6.72, 9.27, 15.01], [6.72, 4.24, 15.26], [4.8, 10.54, 16.11], [4.8, 6.0, 16.38], [6.72, 7.75, 17.03], [4.8, 2.14, 18.06], [6.72, 0.39, 18.71], [6.72, 4.93, 18.98], [4.8, 9.85, 19.83], [4.8, 3.66, 20.08], [6.72, 7.56, 20.73], [6.72, 1.37, 20.98], [4.8, 6.29, 21.83], [4.8, 10.83, 22.1], [6.72, 9.08, 22.75], [4.84, 3.48, 23.86], [6.65, 5.42, 24.42], [6.35, 0.31, 25.26], [4.72, 6.8, 25.57], [4.71, 2.12, 25.89], [5.66, 10.03, 27.13], [6.82, 4.34, 26.73], [4.56, 0.2, 29.06], [4.58, 4.55, 29.18], [7.09, 7.53, 29.04], [2.03, 8.16, 53.91], [5.42, 2.21, 53.33], [4.62, 0.03, 53.28], [5.48, 9.09, 52.71], [2.84, 9.94, 52.56], [6.55, 0.18, 51.81], [3.75, 7.73, 52.06], [4.66, 1.77, 51.28], [4.63, 10.14, 50.92], [2.83, 0.28, 50.38], [2.12, 9.31, 50.37], [2.85, 7.18, 49.65], [5.41, 0.63, 49.5], [4.02, 9.56, 48.83], [6.28, 9.55, 48.83], [2.08, 11.1, 48.27], [2.1, 8.3, 47.86], [5.41, 2.14, 47.3], [4.67, 11.18, 47.3], [5.4, 9.05, 46.6], [2.86, 10.0, 46.47], [6.59, 0.21, 45.77], [3.73, 7.68, 45.77], [4.64, 1.75, 45.21], [4.66, 10.17, 44.79], [2.85, 0.27, 44.23], [2.11, 9.31, 44.23], [2.84, 7.18, 43.54], [5.42, 0.64, 43.4], [4.03, 9.56, 42.7], [6.29, 9.55, 42.71], [2.08, 11.1, 42.14], [2.1, 8.3, 41.73], [5.41, 2.14, 41.17], [4.67, 11.18, 41.17], [5.4, 9.05, 40.47], [2.86, 10.0, 40.34], [6.59, 0.21, 39.63], [3.73, 7.68, 39.64], [4.64, 1.75, 39.07], [4.66, 10.17, 38.66], [2.85, 0.27, 38.1], [2.11, 9.31, 38.1], [2.84, 7.18, 37.4], [5.42, 0.64, 37.27], [4.03, 9.56, 36.56], [6.29, 9.55, 36.57], [2.08, 11.1, 36.0], [2.1, 8.3, 35.59], [5.41, 2.15, 35.04], [4.66, 11.18, 35.03], [5.41, 9.05, 34.35], [2.85, 9.98, 34.19], [6.55, 0.21, 33.51], [3.72, 7.7, 33.48], [4.68, 1.75, 32.93], [4.62, 10.16, 32.56], [2.87, 0.29, 31.96], [2.02, 9.33, 31.85], [0.32, 10.94, 31.32], [5.35, 0.57, 31.11], [4.04, 9.64, 30.38], [6.32, 9.65, 30.64], [2.0, 11.16, 29.82], [4.59, 4.42, 53.91], [0.3, 9.69, 53.33], [7.18, 7.51, 53.28], [0.36, 5.35, 52.71], [5.4, 6.2, 52.56], [1.43, 7.66, 51.81], [6.31, 3.99, 52.06], [7.22, 9.25, 51.28], [7.19, 6.4, 50.92], [5.39, 7.76, 50.38], [4.68, 5.57, 50.37], [5.41, 3.44, 49.65], [0.29, 8.11, 49.5], [6.58, 5.82, 48.83], [1.16, 5.81, 48.83], [4.64, 7.36, 48.27], [4.66, 4.56, 47.86], [0.29, 9.62, 47.3], [7.23, 7.44, 47.3], [0.28, 5.31, 46.6], [5.42, 6.26, 46.47], [1.47, 7.69, 45.77], [6.29, 3.94, 45.77], [7.2, 9.23, 45.21], [7.22, 6.43, 44.79], [5.41, 7.75, 44.23], [4.67, 5.57, 44.23], [5.4, 3.44, 43.54], [0.3, 8.13, 43.4], [6.59, 5.82, 42.7], [1.17, 5.81, 42.71], [4.64, 7.36, 42.14], [4.66, 4.56, 41.73], [0.29, 9.62, 41.17], [7.23, 7.44, 41.17], [0.28, 5.31, 40.47], [5.42, 6.26, 40.34], [1.47, 7.69, 39.63], [6.29, 3.94, 39.64], [7.2, 9.23, 39.07], [7.22, 6.43, 38.66], [5.41, 7.75, 38.1], [4.67, 5.57, 38.1], [5.4, 3.44, 37.4], [0.3, 8.13, 37.27], [6.59, 5.82, 36.56], [1.17, 5.81, 36.57], [4.64, 7.36, 36.0], [4.66, 4.56, 35.59], [0.3, 9.63, 35.04], [7.22, 7.44, 35.03], [0.29, 5.31, 34.37], [5.41, 6.25, 34.2], [1.46, 7.69, 33.48], [6.29, 3.94, 33.51], [7.26, 9.23, 32.94], [7.21, 6.42, 32.57], [5.43, 7.78, 32.0], [4.65, 5.58, 31.94], [2.89, 7.29, 31.18], [0.24, 8.01, 31.1], [6.63, 5.8, 30.46], [1.25, 5.77, 30.58], [5.02, 7.38, 29.91], [7.15, 0.68, 53.91], [2.86, 5.95, 53.33], [2.06, 3.77, 53.28], [2.92, 1.61, 52.71], [0.28, 2.46, 52.56], [3.99, 3.92, 51.81], [1.19, 0.25, 52.06], [2.1, 5.51, 51.28], [2.07, 2.66, 50.92], [0.27, 4.02, 50.38], [7.24, 1.83, 50.37], [0.29, 10.92, 49.65], [2.85, 4.37, 49.5], [1.46, 2.08, 48.83], [3.72, 2.07, 48.83], [7.2, 3.62, 48.27], [7.22, 0.82, 47.86], [2.85, 5.88, 47.3], [2.11, 3.7, 47.3], [2.84, 1.57, 46.6], [0.3, 2.52, 46.47], [4.03, 3.95, 45.77], [1.17, 0.2, 45.77], [2.08, 5.49, 45.21], [2.1, 2.69, 44.79], [0.29, 4.01, 44.23], [7.23, 1.83, 44.23], [0.28, 10.92, 43.54], [2.86, 4.39, 43.4], [1.47, 2.08, 42.7], [3.73, 2.07, 42.71], [7.2, 3.62, 42.14], [7.22, 0.82, 41.73], [2.85, 5.88, 41.17], [2.11, 3.7, 41.17], [2.84, 1.57, 40.47], [0.3, 2.52, 40.34], [4.03, 3.95, 39.63], [1.17, 0.2, 39.64], [2.08, 5.49, 39.07], [2.1, 2.69, 38.66], [0.29, 4.01, 38.1], [7.23, 1.83, 38.1], [0.28, 10.92, 37.4], [2.86, 4.39, 37.27], [1.47, 2.08, 36.56], [3.73, 2.07, 36.57], [7.2, 3.62, 36.0], [7.22, 0.82, 35.59], [2.86, 5.89, 35.03], [2.11, 3.69, 35.03], [2.85, 1.56, 34.35], [0.29, 2.51, 34.2], [4.03, 3.95, 33.51], [1.15, 0.19, 33.48], [2.12, 5.5, 32.95], [2.08, 2.67, 32.56], [0.31, 4.06, 32.03], [7.19, 1.82, 31.83], [5.47, 3.46, 31.26], [2.88, 4.35, 31.17], [1.45, 2.08, 30.51], [3.67, 2.13, 30.57], [7.41, 3.58, 29.9]], "largest_force_eV_per_A": 0.026}, "notes_on_the_results": {"warnings": ["Alone, the slab of FeSi has states deep in its gap, as a face that isn't fully reconstructed does. Its bare levels, the dipole and the work may therefore be far from a real surface's, and so may the line-up where the crystals hardly bond.", "The joined cell has next to no gap in r²SCAN, so the offsets depend on how the states there are filled.", "The joined cell has rearranged, moving an atom of Sb in Sb₂S₃ by 2.0 Å, and another search could end elsewhere.", "The crystals have begun to react or mix, and the values include that. These atoms have lost at least half of their shortest bonds to their own crystal, and are bonded to the other: 3 S of Sb₂S₃ (from Sb to Si), 1 S of Sb₂S₃ (from Sb to Fe) and 1 Sb of Sb₂S₃ (from S to Fe)."]}, "run_times": ["structure search with the learned potential PET-MAD and D3 (272 atoms): 855 s on 16 vCPUs (AMD EPYC).", "r²SCAN+rVV10 potentials and edges of a bulk crystal in our DFT code, 2 runs (8 to 20 atoms): 6 s each on 16 vCPUs (AMD EPYC).", "HSE06 band edges of a bulk crystal in our DFT code, 2 runs (8 to 20 atoms): 10 to 18 s each on 16 vCPUs (AMD EPYC).", "r²SCAN+rVV10 relaxation of a slab in our DFT code, 3 runs (80 to 272 atoms): 82 to 753 s each on 16 vCPUs (AMD EPYC).", "r²SCAN+rVV10 single point of a slab in our DFT code, 3 runs (80 to 272 atoms): 53 to 741 s each on 16 vCPUs (AMD EPYC, Intel Xeon)."]}